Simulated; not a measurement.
{"formula": "Sc2Pd3Sn2", "space_group": "R3m", "property": "plasma frequency and Fermi velocity", "method": {"name": "r²SCAN", "program": "The DFT code and BoltzTraP2 26.3.1", "known_error": "In our tests on 28 metals, its plasma frequencies missed the measured ones by 13% in the median and were mostly too high, most of all in the magnets Fe and FeSn, at 1.7 and 2.6 times the measured."}, "notes": ["BoltzTraP2 interpolated the bands from 1248 irreducible k-points. The sums over the Fermi surface are at 300 K, without spin–orbit coupling. The plasma frequency is Drude's, unscreened. All electrons are taken to have one mean free path λ, which isn't calculated. Correlations that make electrons heavier are left out."], "values": {"plasma_frequency_eV": 3.64, "rms_fermi_velocity_1e5_m_per_s": 3.81, "resistivity_times_mean_free_path_1e-16_ohm_m2": 15.2, "lowest_plasma_frequency_eV": 3.43, "highest_plasma_frequency_eV": 3.74, "resistivity_times_mean_free_path_along_best_axis_1e-16_ohm_m2": 14.5, "resistivity_times_mean_free_path_along_worst_axis_1e-16_ohm_m2": 16.7}, "structure": {"cell": {"a": 4.567, "c": 22.297}, "sites": [["Sc", "3a", 0, 0, 0], ["Sc", "3a", 0, 0, 0.4914], ["Pd", "3a", 0, 0, 0.1218], ["Pd", "3a", 0, 0, 0.6206], ["Pd", "3a", 0, 0, 0.8723], ["Sn", "3a", 0, 0, 0.2488], ["Sn", "3a", 0, 0, 0.7443]], "relaxed_in": "r²SCAN", "starting_structure": "a guess, made by putting other elements into another crystal's structure, and relaxing or resizing it with learned potentials"}, "ground_state": {"method": "r²SCAN", "program": "dft", "energy_above_hull_meV_per_atom": 0, "magnetic_order": "none"}, "notes_on_the_results": {"notes": ["The plasma frequency is 3.74 eV in the ab plane and 3.43 along c, with a root mean square of 3.64. On their own k-mesh, these sums have 0.67 states per eV and atom at the Fermi level.", "The resistivity times λ is 14.5 × 10⁻¹⁶ Ω m² in the ab plane and 16.7 along c, with a harmonic mean of 15.2."]}, "run_times": {"this_property": ["r²SCAN single point with band energies, 2 runs (7 atoms, 392 k-points): 20 s (bands at 58 k-points) and 23 s (bands at 169 k-points) on 4 vCPUs (AMD EPYC).", "r²SCAN single point with band energies, 5 runs (7 atoms, 392 k-points): from 13 s (bands at 320 k-points) to 41 s (bands at 1,248 k-points) on 16 vCPUs (AMD EPYC), summing to 1.8 min.", "BoltzTraP2, band interpolation and Boltzmann transport, 4 runs (7 atoms, 5 bands): from 5 s (58 irreducible k-points) to 16 s (1,248 irreducible k-points) on 4 vCPUs (AMD EPYC), summing to 33 s.", "Together these used 34 vCPU-minutes."]}}